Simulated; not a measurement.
{"series": "Clusters of 6 atoms on α-cristobalite SiO₂(101) with 4.9 Si–CH₃ per nm²", "what_changes": "the metal", "about": "These values are gathered from the members' own records, and the series may have further members that aren't given here. A pair of members is compared in the methods that have both. The methods disagree on it if two put it in opposite orders, each by more than any stated margin, and it's otherwise too close to tell if one is within that margin. Signs are counted likewise. A percentage is null where the mean size is within the margin. Agreement between methods doesn't show that they're right.", "quantities": [{"quantity": "binding per atom, against lone adatoms, in eV", "methods_and_checks": ["Slab DFT in our DFT code, on the lowest flat and heaped clusters that a search with learned potentials and DFT found. Each semilocal method relaxed those, and any hybrid's or VASP's values are single points. A positive binding is a gain. One that breaks or much stretches a bond of the slab counts as reacted, and is used only where no other was found, or where most clusters react. A cluster is heaped if an atom sits on top of others, or stands over 1.2 Å above one and clearly further from the slab, so an upright one counts. Any other is called flat, and can be tilted, puckered or even three-dimensional. Either may be a saddle. This method missed our own marks against measurements. In r²SCAN+rVV10, dimers' binding on metals had a median error of 47% (0.09 eV; always guessing the measured median gives 34%), too strong in 6 of 14, with the right sign in 10 of 11 changes over 0.1 eV. Lone atoms' binding, nearly all on metals, had a median error of 26% (0.53 eV; always guessing the measured median gives 15%), too strong in 21 of 26, with the right sign in 48 of 62 changes over 0.1 eV. Whether the flat cluster of six is the lower gave the observed wetting in 50 of 59 pairs, and wrongly said 'wets' in 9 and 'does not wet' in 0, while guessing that metals alone are wetted gets 50. No nitride, silica or passivated face was among these. The search can miss a form's lowest cluster, and the slab, its mesh or a sheet's cell can be too small. A search of twice the effort from another seed, on 25 random pairs whose surface mostly stays intact, ended over 0.1 eV lower for 8 of 129 structures and as much higher for 1 (by at most 1.2 eV, or 11% of that one's binding against free atoms). It found 6 forms that the first hadn't, and missed 3. With a denser mesh (and a metal one layer thicker) or a wider sheet, the binding per atom of 12 clusters of four against free atoms moved by at most 0.09 eV (2%). Heaped less flat moved by at most 0.11 eV (10% of its mean size), but for one case whose new search missed the lowest heap, by 2.0 eV."], "members": [{"member": "Co", "note": "A reacted structure lies 0.8 eV lower in r²SCAN+rVV10. Its own record lists doubts.", "r²SCAN+rVV10": 2.0, "PBEsol": 2.92, "rev-vdW-DF2": 2.54, "HSE06+D3(BJ)": 1.4}, {"member": "Cu", "note": "Its own record lists doubts.", "r²SCAN+rVV10": 1.8, "PBEsol": 1.95, "rev-vdW-DF2": 1.73, "HSE06+D3(BJ)": 1.6}, {"member": "Ir", "note": "A reacted structure lies 1.3 eV lower in r²SCAN+rVV10. Its own record lists doubts.", "r²SCAN+rVV10": 3.57, "PBEsol": 4.4, "rev-vdW-DF2": 3.99, "HSE06+D3(BJ)": 3.12}, {"member": "Mo", "note": "A reacted structure lies 0.8 eV lower in r²SCAN+rVV10. Its own record lists doubts.", "r²SCAN+rVV10": 2.55, "PBEsol": 3.89, "rev-vdW-DF2": 3.5, "HSE06+D3(BJ)": 2.23}, {"member": "Rh", "note": "A reacted structure lies 0.3 eV lower in r²SCAN+rVV10. Its own record lists doubts.", "r²SCAN+rVV10": 1.56, "PBEsol": 1.44, "rev-vdW-DF2": 1.74, "HSE06+D3(BJ)": 1.27}, {"member": "Ru", "note": "Its own record lists doubts.", "r²SCAN+rVV10": 2.69, "PBEsol": 2.9, "rev-vdW-DF2": 3.05, "HSE06+D3(BJ)": 2.24}, {"member": "W", "note": "A reacted structure lies 1.8 eV lower in r²SCAN+rVV10. Its own record lists doubts.", "r²SCAN+rVV10": 4.14, "PBEsol": 5.17, "rev-vdW-DF2": 4.81, "HSE06+D3(BJ)": 3.83}], "agreement": {"margin": 0.04, "all methods": {"on_each_member's_sign": {"agree": 7, "disagree": 0}, "on_each_pair's_order": {"agree": 17, "disagree": 2, "too_close_to_tell": 2}}, "PBEsol against r²SCAN+rVV10": {"on_each_member's_sign": {"agree": 7, "disagree": 0}, "on_each_pair's_order": {"agree": 19, "disagree": 1, "too_close_to_tell": 1}, "mean_difference": 0.623, "mean_absolute_difference_as_percent_of_the_mean_size": 25.1, "mean_absolute_difference_in_changes_between_members_as_percent_of_their_mean_size": 57.2}, "rev-vdW-DF2 against r²SCAN+rVV10": {"on_each_member's_sign": {"agree": 7, "disagree": 0}, "on_each_pair's_order": {"agree": 19, "disagree": 1, "too_close_to_tell": 1}, "mean_difference": 0.436, "mean_absolute_difference_as_percent_of_the_mean_size": 17.4, "mean_absolute_difference_in_changes_between_members_as_percent_of_their_mean_size": 35.3}, "HSE06+D3(BJ) against r²SCAN+rVV10": {"on_each_member's_sign": {"agree": 7, "disagree": 0}, "on_each_pair's_order": {"agree": 19, "disagree": 1, "too_close_to_tell": 1}, "mean_difference": -0.374, "mean_absolute_difference_as_percent_of_the_mean_size": 14.3, "mean_absolute_difference_in_changes_between_members_as_percent_of_their_mean_size": 13.9}}}, {"quantity": "energy per atom over the bulk metal, in eV", "methods_and_checks": ["Slab DFT in our DFT code, on the lowest flat and heaped clusters that a search with learned potentials and DFT found. Each semilocal method relaxed those, and any hybrid's or VASP's values are single points. A positive binding is a gain. One that breaks or much stretches a bond of the slab counts as reacted, and is used only where no other was found, or where most clusters react. A cluster is heaped if an atom sits on top of others, or stands over 1.2 Å above one and clearly further from the slab, so an upright one counts. Any other is called flat, and can be tilted, puckered or even three-dimensional. Either may be a saddle. This method missed our own marks against measurements. In r²SCAN+rVV10, dimers' binding on metals had a median error of 47% (0.09 eV; always guessing the measured median gives 34%), too strong in 6 of 14, with the right sign in 10 of 11 changes over 0.1 eV. Lone atoms' binding, nearly all on metals, had a median error of 26% (0.53 eV; always guessing the measured median gives 15%), too strong in 21 of 26, with the right sign in 48 of 62 changes over 0.1 eV. Whether the flat cluster of six is the lower gave the observed wetting in 50 of 59 pairs, and wrongly said 'wets' in 9 and 'does not wet' in 0, while guessing that metals alone are wetted gets 50. No nitride, silica or passivated face was among these. The search can miss a form's lowest cluster, and the slab, its mesh or a sheet's cell can be too small. A search of twice the effort from another seed, on 25 random pairs whose surface mostly stays intact, ended over 0.1 eV lower for 8 of 129 structures and as much higher for 1 (by at most 1.2 eV, or 11% of that one's binding against free atoms). It found 6 forms that the first hadn't, and missed 3. With a denser mesh (and a metal one layer thicker) or a wider sheet, the binding per atom of 12 clusters of four against free atoms moved by at most 0.09 eV (2%). Heaped less flat moved by at most 0.11 eV (10% of its mean size), but for one case whose new search missed the lowest heap, by 2.0 eV."], "members": [{"member": "Co", "note": "A reacted structure lies 0.8 eV lower in r²SCAN+rVV10. Its own record lists doubts.", "r²SCAN+rVV10": 2.35, "PBEsol": 2.44, "rev-vdW-DF2": 2.29}, {"member": "Cu", "note": "Its own record lists doubts.", "r²SCAN+rVV10": 1.85, "PBEsol": 1.78, "rev-vdW-DF2": 1.61}, {"member": "Ir", "note": "A reacted structure lies 1.3 eV lower in r²SCAN+rVV10. Its own record lists doubts.", "r²SCAN+rVV10": 3.38, "PBEsol": 3.44, "rev-vdW-DF2": 3.26}, {"member": "Mo", "note": "A reacted structure lies 0.8 eV lower in r²SCAN+rVV10. Its own record lists doubts.", "r²SCAN+rVV10": 3.19, "PBEsol": 3.11, "rev-vdW-DF2": 3.03}, {"member": "Rh", "note": "A reacted structure lies 0.3 eV lower in r²SCAN+rVV10. Its own record lists doubts.", "r²SCAN+rVV10": 2.67, "PBEsol": 2.78, "rev-vdW-DF2": 2.66}, {"member": "Ru", "note": "Its own record lists doubts.", "r²SCAN+rVV10": 3.19, "PBEsol": 3.29, "rev-vdW-DF2": 3.2}, {"member": "W", "note": "A reacted structure lies 1.8 eV lower in r²SCAN+rVV10. Its own record lists doubts.", "r²SCAN+rVV10": 3.89, "PBEsol": 3.75, "rev-vdW-DF2": 3.62}], "agreement": {"margin": 0.04, "all methods": {"on_each_member's_sign": {"agree": 7, "disagree": 0}, "on_each_pair's_order": {"agree": 20, "disagree": 0, "too_close_to_tell": 1}}, "PBEsol against r²SCAN+rVV10": {"on_each_member's_sign": {"agree": 7, "disagree": 0}, "on_each_pair's_order": {"agree": 20, "disagree": 0, "too_close_to_tell": 1}, "mean_difference": 0.01, "mean_absolute_difference_as_percent_of_the_mean_size": 3.2, "mean_absolute_difference_in_changes_between_members_as_percent_of_their_mean_size": 14.6}, "rev-vdW-DF2 against r²SCAN+rVV10": {"on_each_member's_sign": {"agree": 7, "disagree": 0}, "on_each_pair's_order": {"agree": 20, "disagree": 0, "too_close_to_tell": 1}, "mean_difference": -0.121, "mean_absolute_difference_as_percent_of_the_mean_size": 4.2, "mean_absolute_difference_in_changes_between_members_as_percent_of_their_mean_size": 16.1}}}]}